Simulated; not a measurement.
{"formula": "KAgPO4", "space_group": "Pna2_1", "property": "effective masses", "method": {"name": "r²SCAN without spin–orbit coupling or phonons, as the bare bands' conductivity masses, averaged over each edge's carriers at 300 K", "program": "The DFT code and BoltzTraP2 26.3.1", "known_error": "We have no test on magnets or on bands as narrow as its holes', whose masses depend strongly on the functional, and whose real carriers often hop as small polarons."}, "notes": ["A carrier's mass is the harmonic mean over directions.", "The distance to the next band is the least at one k-point, among the states within 0.1 eV of the edge.", "The moments are held in their order, which a real crystal may have lost at 300 K. Another order, even of nearly the same energy, can halve or double a heavy mass.", "Coordinates of k are in the reciprocal axes of the conventional cell.", "The remaining notes are on the crystal's structure and ground state.", "r²SCAN can choose the wrong magnetic order, or give one to a crystal that really has none."], "caution": "Some of these results are doubtful; see the notes after them.", "structure": {"cell": {"a": 8.574, "b": 8.916, "c": 5.517}, "sites": [["K", "4a", 0.0113, 0.2122, 0], ["Ag", "4a", 0.1632, 0.4484, 0.4494], ["P", "4a", 0.2306, 0.5486, 0.9712], ["O", "4a", 0.0691, 0.5284, 0.1152], ["O", "4a", 0.1512, 0.0363, 0.6799], ["O", "4a", 0.2331, 0.6928, 0.8273], ["O", "4a", 0.25, 0.4104, 0.8036]], "relaxed_in": "r²SCAN", "starting_structure": "a guess, made by putting other elements into another crystal's structure, and relaxing or resizing it with learned potentials"}, "values": {"electron_mass_mₑ": 2.3, "electron_masses_by_direction_mₑ": {"along c": 0.82, "along a": 18, "along b": 28}, "electron_density_of_states_mass_mₑ": 4.2, "effective_density_of_conduction_states_at_300_K_per_cm3": 2.2e+20, "conduction_bottom_at": "zone-boundary point k = (0, 0, 0.5)", "distance_to_the_next_conduction_band_of_its_spin_eV": 0.0, "hole_mass_mₑ": 3.5, "hole_masses_by_direction_mₑ": {"along c": 1.3, "along b": 24, "along a": 24}, "hole_density_of_states_mass_mₑ": 8.2, "effective_density_of_valence_states_at_300_K_per_cm3": 5.9e+20, "valence_top_at": "near k = (0.37, 0.46, 0.45)", "distance_to_the_next_valence_band_of_its_spin_eV": 0.0}, "ground_state": {"method": "r²SCAN", "program": "dft", "energy_above_hull_meV_per_atom": 11, "magnetic_order": "antiferromagnetic"}, "notes_on_the_results": {"notes": ["HSE06 puts the valence top at Γ, so the holes' masses may differ from these.", "The gap of these bands, 0.44 eV, is well under HSE06's, 1.71, so their edges may be other states than the real ones, or have other shapes.", "The remaining notes are on the crystal's structure and ground state.", "In r²SCAN, a gap as narrow as this crystal's is often half the real one, or less."]}, "run_times": {"this_property": ["r²SCAN single point with band energies, 7 runs (28 atoms, 90 k-points, spin-polarised): from 40 s (bands at 1 k-point) to 4.5 min (bands at 320 k-points) on 16 vCPUs (Intel Xeon), summing to 14 min.", "BoltzTraP2, band interpolation and Boltzmann transport (28 atoms, 10 bands, 558 irreducible k-points): 24 s on 4 vCPUs (AMD EPYC).", "Together these used 3.9 vCPU-hours."]}}